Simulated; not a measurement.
{"formula": "ScMn3Ge2", "space_group": "P6_3/mmc", "property": "magnetic ground state among collinear orders", "method": {"name": "r²SCAN", "program": "dft", "known_error": "On metals of V to Ni other than oxides and halides in our tests, it told rightly whether a magnet has a net moment or is an antiferromagnet in 82 of 96, made strong magnets' net moments 14% too large on average, and gave moments to 13 of 22 that have no magnetic order. Its competing phases and elements may have used any of our builds. Put on one zero, their energies agreed within 0.13 meV per atom in nine of ten, but about one magnetic run in fifty ended in another state."}, "notes": ["The moments are spins alone, and a site's is that within a sphere whose radius is about 0.4 of its atom's shortest bond.", "A label such as Mn1 counts that element's sites, in the structure's order.", "Moments that are too large can reverse the polarisation's sign, as they do in iron.", "In our tests r²SCAN made most magnetic metals' net moments too large, a few by over half. A weak moment can be several times too large, and even a large one may not be real.", "r²SCAN's large moments on Mn made several metals' volumes over 5% too large in our tests."], "caution": "Some of these results are doubtful; see the notes after them.", "structure": {"cell": {"a": 4.186, "c": 12.952}, "sites": [["Sc", "2b", 0, 0, 0.25], ["Mn", "2a", 0, 0, 0], ["Mn", "4f", "1/3", "2/3", 0.0818], ["Ge", "4f", "1/3", "2/3", 0.6271]], "relaxed_in": "r²SCAN", "starting_structure": "a guess, made by putting other elements into a known structure and scaling its cell"}, "values": {"magnetic_order": "ferrimagnetic", "kind_of_order_is_decided_in_this_method": true, "net_moment_μB_per_formula_unit": 2.84, "magnetisation_T": 0.34, "site_moments_μB": {"Sc": -0.1, "Mn1": -3.82, "Mn2": 3.4, "Ge": -0.08}, "spin_polarisation_at_fermi_level_percent": -23, "list_of_orders": [{"order": "the ground state's order (spins opposed in all of the Mn1–Mn2 pairs at 2.64 Å and none of the Mn2–Mn2 pairs at 4.36 Å)", "energy_meV_per_magnetic_atom": -162}, {"order": "spins opposed in all of the Mn1–Mn2 pairs at 2.64 Å and all of the Mn2–Mn2 pairs at 4.36 Å", "energy_meV_per_magnetic_atom": -146}, {"order": "spins opposed in 2/3 of the Mn1–Mn2 pairs at 2.64 Å and all of the Mn2–Mn2 pairs at 4.36 Å", "energy_meV_per_magnetic_atom": -110}, {"order": "parallel spins", "energy_meV_per_magnetic_atom": 0}]}, "ground_state": {"method": "r²SCAN", "program": "dft", "energy_above_hull_meV_per_atom": 66}, "notes_on_the_results": {"notes": ["By their coarse meshes of k-points, the list's energies can be several meV off.", "The polarisation is averaged over about 0.1 eV, and is negative since it favours the minority spin.", "Spins are opposed in all of the Mn1–Mn2 pairs at 2.64 Å and in none of the Mn2–Mn2 pairs at 3.22 Å.", "This is the lowest state found from 31 collinear starts. The list's distances and energies, per Mn, are from rougher runs with fewer k-points, on one structure close to the final one. With the two compared states relaxed and with the full k-points, this state lies 98 meV per Mn below parallel spins. The list leaves out further states, from −69 up."]}}